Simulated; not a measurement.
{"series": "Paramagnetic pairs with a vacancy of O in α-Al₂O₃, at the charge +1", "what_changes": "its partner (a small v is a vacancy)", "about": "These values are gathered from the members' own records, and the series may have further members that aren't given here. A pair of members is compared in the methods that have both. The methods disagree on it if two put it in opposite orders, each by more than any stated margin, and it's otherwise too close to tell if one is within that margin. Signs are counted likewise. A percentage is null where the mean size is within the margin. Agreement between methods doesn't show that they're right.", "quantities": [{"quantity": "the principal hyperfine coupling of ²⁷Al, for the shell and along the axis where it's largest in HSE06, in MHz", "methods_and_checks": ["These are calculated by DFT in VASP, in HSE06, a dielectric-dependent PBE0, r²SCAN and PBEsol, all at HSE06's static structure, with no spin–orbit coupling. Even in the hybrids, a small isotropic part can be off by tens of per cent or more for that reason, as each record's tests on radicals show. Each cell has one k-point. For the same spin density a coupling goes as 1/S. Against measured couplings, HSE06's median error in size was 7% for nuclei other than transition-metal guests' own, which passed our check, and 39% for those, which missed it: d³ and d⁵ ions were too small, and the d⁷ and d⁸ ions of Co, Ni and Cu too large."], "members": [{"member": "C_O, S = 1/2", "HSE06": 94.2, "DD-PBE0": 94.9, "r²SCAN": 88.7, "PBEsol": 92.6}, {"member": "Ga_Al, S = 1/2", "note": "never the lowest charge", "HSE06": 86.1, "DD-PBE0": 83.0, "r²SCAN": 89.1, "PBEsol": 97.5}, {"member": "La_Al, S = 1/2", "HSE06": 276.0, "DD-PBE0": 274.0, "r²SCAN": 282.0, "PBEsol": 285.0}, {"member": "Y_Al, S = 1/2", "HSE06": 211.0, "DD-PBE0": 209.0, "r²SCAN": 217.0, "PBEsol": 219.0}, {"member": "v_O, S = 1/2", "HSE06": 161.0, "DD-PBE0": 161.0, "r²SCAN": 172.0, "PBEsol": 157.0}], "agreement": {"margin": 1.0, "all methods": {"on_each_member's_sign": {"agree": 5, "disagree": 0}, "on_each_pair's_order": {"agree": 9, "disagree": 1}}, "DD-PBE0 against HSE06": {"on_each_member's_sign": {"agree": 5, "disagree": 0}, "on_each_pair's_order": {"agree": 10, "disagree": 0}, "mean_difference": -1.28, "mean_absolute_difference_as_percent_of_the_mean_size": 0.9, "mean_absolute_difference_in_changes_between_members_as_percent_of_their_mean_size": 1.9}, "r²SCAN against HSE06": {"on_each_member's_sign": {"agree": 5, "disagree": 0}, "on_each_pair's_order": {"agree": 9, "disagree": 0, "too_close_to_tell": 1}, "mean_difference": 4.1, "mean_absolute_difference_as_percent_of_the_mean_size": 3.8, "mean_absolute_difference_in_changes_between_members_as_percent_of_their_mean_size": 7.2}, "PBEsol against HSE06": {"on_each_member's_sign": {"agree": 5, "disagree": 0}, "on_each_pair's_order": {"agree": 9, "disagree": 1}, "mean_difference": 4.56, "mean_absolute_difference_as_percent_of_the_mean_size": 4.1, "mean_absolute_difference_in_changes_between_members_as_percent_of_their_mean_size": 8.3}}}, {"quantity": "the principal hyperfine coupling of ¹⁷O, for the shell and along the axis where it's largest in HSE06, in MHz", "methods_and_checks": ["These are calculated by DFT in VASP, in HSE06, a dielectric-dependent PBE0, r²SCAN and PBEsol, all at HSE06's static structure, with no spin–orbit coupling. Even in the hybrids, a small isotropic part can be off by tens of per cent or more for that reason, as each record's tests on radicals show. Each cell has one k-point. For the same spin density a coupling goes as 1/S. Against measured couplings, HSE06's median error in size was 7% for nuclei other than transition-metal guests' own, which passed our check, and 39% for those, which missed it: d³ and d⁵ ions were too small, and the d⁷ and d⁸ ions of Co, Ni and Cu too large."], "members": [{"member": "C_O, S = 1/2", "HSE06": -36.1, "DD-PBE0": -36.6, "r²SCAN": -38.3, "PBEsol": -34.6}, {"member": "Ga_Al, S = 1/2", "note": "never the lowest charge", "HSE06": -52.1, "DD-PBE0": -53.0, "r²SCAN": -54.9, "PBEsol": -49.3}, {"member": "La_Al, S = 1/2", "HSE06": -66.9, "DD-PBE0": -67.7, "r²SCAN": -71.3, "PBEsol": -64.1}, {"member": "Y_Al, S = 1/2", "HSE06": -50.5, "DD-PBE0": -51.2, "r²SCAN": -53.9, "PBEsol": -47.9}, {"member": "v_O, S = 1/2", "HSE06": -28.9, "DD-PBE0": -29.5, "r²SCAN": -32.3, "PBEsol": -25.8}], "agreement": {"margin": 1.0, "all methods": {"on_each_member's_sign": {"agree": 5, "disagree": 0}, "on_each_pair's_order": {"agree": 9, "disagree": 0, "too_close_to_tell": 1}}, "DD-PBE0 against HSE06": {"on_each_member's_sign": {"agree": 5, "disagree": 0}, "on_each_pair's_order": {"agree": 10, "disagree": 0}, "mean_difference": -0.7, "mean_absolute_difference_as_percent_of_the_mean_size": 1.5, "mean_absolute_difference_in_changes_between_members_as_percent_of_their_mean_size": 1.1}, "r²SCAN against HSE06": {"on_each_member's_sign": {"agree": 5, "disagree": 0}, "on_each_pair's_order": {"agree": 9, "disagree": 0, "too_close_to_tell": 1}, "mean_difference": -3.24, "mean_absolute_difference_as_percent_of_the_mean_size": 6.9, "mean_absolute_difference_in_changes_between_members_as_percent_of_their_mean_size": 5.4}, "PBEsol against HSE06": {"on_each_member's_sign": {"agree": 5, "disagree": 0}, "on_each_pair's_order": {"agree": 10, "disagree": 0}, "mean_difference": 2.56, "mean_absolute_difference_as_percent_of_the_mean_size": 5.5, "mean_absolute_difference_in_changes_between_members_as_percent_of_their_mean_size": 3.7}}}]}